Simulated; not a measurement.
{"formula": "Ca5Ge2As6", "space_group": "Pbam", "property": "elastic stiffness", "method": {"name": "r²SCAN, from the stresses under strains of about 1% with the atoms relaxed, at 0 K", "program": "dft", "known_error": "In our tests of r²SCAN on semiconductors and insulators without moments, the bulk modulus was typically 6% from the measured one (167 crystals), and the shear modulus 4%, mostly too high (57). The strained cells have tetrahedra with Blöchl's correction."}, "notes": ["The constants are the independent ones, in Voigt's notation, with x along a and y in the plane of a and b.", "The first three moduli are a polycrystal's, as Hill's means of Reuss's and Voigt's bounds, and they give the sound speeds and the Debye temperature. The hydrostatic bulk modulus is a single crystal's, in the limit of zero pressure. The minimum conductivity is Cahill's estimate of what vibrations alone would carry in the same solid fully disordered, at high temperature, and isn't the crystal's.", "An elastically stable crystal can still have unstable vibrations."], "caution": "The crystal's structure or ground state is in some doubt; see the notes after the results.", "values": {"bulk_modulus_GPa": 50.0, "shear_modulus_GPa": 27.4, "young_modulus_GPa": 69.4, "poisson_ratio": 0.27, "elastically_stable": true, "elastic_constants_GPa": {"C11": 75.8, "C12": 45.3, "C13": 17.5, "C22": 80.6, "C23": 29.7, "C33": 111, "C44": 29.9, "C55": 18.6, "C66": 40.8}, "density_g_per_cm3": 4.17, "hydrostatic_bulk_modulus_GPa": 49.7, "bulk_modulus_bounds_GPa": [49.7, 50.2], "shear_modulus_bounds_GPa": [25.2, 29.5], "universal_anisotropy_index": 0.86, "bulk_over_shear_modulus": 1.83, "young_moduli_along_x_y_z_GPa": [50.3, 50.1, 99.7], "linear_compressibilities_along_x_y_z_per_TPa": [8.6, 5.27, 6.26], "longitudinal_sound_speed_km_per_s": 4.55, "transverse_sound_speed_km_per_s": 2.56, "mean_sound_speed_km_per_s": 2.85, "debye_temperature_K": 293, "minimum_lattice_thermal_conductivity_W_per_m_K": 0.64}, "structure": {"cell": {"a": 11.806, "b": 13.302, "c": 4.029}, "sites": [["Ca", "2a", 0, 0, 0], ["Ca", "4g", 0.1235, 0.2405, 0], ["Ca", "4g", 0.1303, 0.5662, 0], ["Ge", "4h", 0.2144, 0.895, 0.5], ["As", "4g", 0.1313, 0.8049, 0], ["As", "4h", 0.0795, 0.3953, 0.5], ["As", "4h", 0.1709, 0.0756, 0.5]], "relaxed_in": "r²SCAN", "starting_structure": "a guess, made by putting other elements into another crystal's structure, and relaxing or resizing it with learned potentials"}, "ground_state": {"method": "r²SCAN", "program": "dft", "energy_above_hull_meV_per_atom": 26, "magnetic_order": "none"}, "notes_on_the_results": {"notes": ["The remaining notes are on the crystal's structure and ground state.", "In r²SCAN, a gap as narrow as this crystal's is often half the real one, or less."]}, "run_times": {"this_property": ["r²SCAN relaxation in a fixed cell for the elastic constants, 7 runs (26 atoms, 510 k-points): from 80 s (7 steps) to 2.4 min (6 steps) on 16 vCPUs (AMD EPYC), summing to 12 min.", "r²SCAN single point for the elastic constants (26 atoms, 510 k-points): 41 s on 16 vCPUs (AMD EPYC).", "Together these used 3.3 vCPU-hours."]}}